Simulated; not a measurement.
{"formula": "CaMg2Ir", "space_group": "Pnma", "property": "orbital make-up of the electronic states", "method": {"name": "r²SCAN, with Löwdin's projections of the states", "program": "our DFT code", "known_error": "In our tests on 61 crystals, our DFT code and VASP agreed within 0.05 eV on a centre and 1 point on a share nine times in ten, but another choice of orbitals often changes a share by 10 to 60% of itself, and typically moves a centre by 0.1 eV, or by 0.3 for an early metal's d and 0.7 for a metal's p."}, "notes": ["Our DFT code projects the states on free atoms' orbitals, made orthogonal by Löwdin's method, and our own script averages over energy, so counts and shares are approximate.", "A shell's centre is the mean energy of the middle 80% of its filled states, over all its element's atoms, and its marks are the means around their 10% and 90% points. Its count includes its share of the bonds, so a formally empty shell has one too.", "Energies are from the Fermi level, and states are counted down to −12 eV. A shell may have gaps between its marks, so its centre is a mean and needn't be a level. Weight in a distant band can pull a mark far out, and the centre too.", "Densities of states are of both spins, and are converged to about 5%, except beside narrow peaks and in dips. Those at the Fermi level are averaged over about 0.1 eV, so beside a steep edge they take in its tail.", "The empty d shell of Ca is projected on for the shares, and not for the counts.", "The d shell of Ca is wide enough to take in part of the neighbours' states, so its weight at the Fermi level can be too high.", "These states are calculated without spin–orbit coupling, which would split Ir 5d."], "caution": "Some of these results are doubtful; see the notes after them.", "structure": {"cell": {"a": 7.859, "b": 7.803, "c": 5.619}, "sites": [["Ca", "4c", 0.0329, 0.25, 0.0979], ["Mg", "8d", 0.1647, 0.0587, 0.606], ["Ir", "4c", 0.373, 0.25, 0.8867]], "relaxed_in": "r²SCAN", "starting_structure": "a guess, made by putting other elements into another crystal's structure, and relaxing or resizing it with learned potentials"}, "values": {"filled_shells": {"Ir 5d": {"electrons_per_atom": 8.9, "centre_eV": -2.13, "lower_mark_eV": -3.0, "upper_mark_eV": -1.4}}, "states_at_the_fermi_level_per_eV_per_atom": 0.41, "mean_states_per_eV_per_atom_in_ranges_from_the_fermi_level": {"−1.5 to 0 eV": 0.38, "−0.3 to 0 eV": 0.37, "0 to 0.3 eV": 0.47, "0 to 1.5 eV": 0.45}, "shares_at_the_fermi_level_percent": {"Ir 5d": 22, "Ca 3d": 21, "the rest": 57}, "states_at_the_fermi_level_per_eV_per_atom_of_its_element": {"Ca 3d": 0.35, "Ir 5d": 0.35}}, "ground_state": {"method": "r²SCAN", "program": "our DFT code", "energy_above_hull_meV_per_atom": 0, "magnetic_order": "none"}, "notes_on_the_results": {"notes": ["Within 1.5 eV of the Fermi level the density of states, per eV and atom and averaged over about 0.1 eV, is highest (0.62) at the lower end of that range. Within 1.5 eV of the Fermi level it is lowest (0.25) at +1.05 eV.", "The rest of the states lies in shells that aren't named, such as most elements' outer s, or in no orbital, as between the atoms. At the Fermi level it is so large that the named shells are a poor description. Most metals' empty p shells aren't projected on, so their neighbours' counts and shares take in part of that weight.", "The remaining notes are on the crystal's structure and ground state.", "Learned potentials relaxed some other structures of this formula and put them higher, and DFT didn't calculate them, so one may still be lower."]}, "run_times": {"this_property": ["Our DFT code, r²SCAN single point with density of states, 2 runs (16 atoms, 175 k-points, 972-point k-mesh for the density of states): 30 to 48 s each on 16 vCPUs (AMD EPYC).", "Of these, the runs added for the analysis of the shells (methods run: r²SCAN) used 13 vCPU-minutes.", "Of these, the runs added for the analysis of the Fermi level (methods run: r²SCAN) used 8.0 vCPU-minutes.", "A calculation may also rest on runs that weren't added for it."]}}